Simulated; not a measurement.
{"material": "Pnma ThS₂(001) on Fddd RuGa₂(010)", "family": "junctions of semiconductors and insulators", "design": {"substrate": "RuGa2", "film": "ThS2", "fit": 1}, "method": "One abrupt interface between two stoichiometric slabs in vacuum, at 0 K, with the film strained to the substrate. Indices are on the axes of each space group's standard setting. Each crystal was relaxed beforehand in r²SCAN+rVV10 in VASP. The learned potential PET-MAD ranked its faces and endings, and with D3 chose the arrangement, and but for magnetic metals and some other magnets set the film's thinning and inner displacements and each slab's far face, which DFT holds as they are. r²SCAN+rVV10 in our DFT code (PAW, 480 eV, dipole correction) relaxed up to 6 Å on each side of the interface, and the same atoms of each slab alone, for up to three pairs of endings. The values are those of the pair with the highest work of separation less the cost of its two cuts, which is the potential's less what the bare slabs gain in DFT. Band edges are those of the unstrained bulk crystals in HSE06, plus any spin–orbit shift from r²SCAN in VASP, lined up by the atoms' potentials in each slab's middle, and followed to the interface along any field there.", "check_against_measurements": {"summary": "The valence offsets were compared with published measurements on 103 pairs, whatever face was measured, and the conduction offsets on 40, many of them derived from measured gaps. They were 0.91 and 0.93 eV off (root mean square). Half of the valence offsets were within 0.38 eV, but 19 missed by over 1 eV, and the worst by 3.9 eV. Sorted afterwards, those with a face that is said to be made neutral by a partly filled plane, or with a warning of a field, did no better than predicting no change, and those with a gap of over 6 eV were about 1.2 eV off. The work and the dipole are unchecked. About a fifth of the library was added after this comparison: most of its magnets, ordered alloys and semimetals, every crystal of over 24 atoms, and those with Pr, Nd or a noble gas.", "properties": {"valence offset": {"bar": "missed, with a mean error in a change of 0.92 eV, against a bar of 0.35 and 1.76 for predicting no change", "least_change_taken_as_resolved": "0.95 eV"}, "conduction offset": {"bar": "missed, with a mean error in a change of 0.70 eV, against a bar of 0.35 and 1.42 for predicting no change", "least_change_taken_as_resolved": "0.95 eV"}}}, "warnings": ["Nothing tests how far the two crystals would react in time, or whether this interface could be grown. Other faces, endings or oxygen contents can give very different values."], "caution": "Some of these results are doubtful; see the notes after them.", "substrate": {"formula": "RuGa2", "space_group": "Fddd", "lattice_lengths_A": [4.714, 8.158, 8.668], "face": "(010)", "cells_in_the_ending": 1, "outer_planes_before_relaxing": "Ga, Ru at 0.7 Å, Ga at 1.3 Å, Ga at 2.0 Å", "on_the_relaxed_bare_face": "each element's outermost atom lies at a depth of 0.0 Å for Ga and 0.7 Å for Ru", "hse06_gap_eV": 0.59, "r2scan_rvv10_gap_without_spin_orbit_coupling_eV": 0.28, "spin_orbit_coupling_included": true, "bare_ionisation_energy_eV": 4.74, "bare_electron_affinity_eV": 4.15}, "film": {"formula": "ThS2", "space_group": "Pnma", "lattice_lengths_A": [7.269, 4.285, 8.624], "face": "(001)", "cells_in_the_ending": 1, "outer_planes_before_relaxing": "S, Th at 0.4 Å, S at 0.8 Å, S at 2.0 Å", "on_the_relaxed_bare_face": "each element's outermost atom lies at a depth of 0.0 Å for S and 0.8 Å for Th", "note": "The lattice lengths are the unstrained crystal's, and the bare levels the strained film's.", "hse06_gap_eV": 1.65, "r2scan_rvv10_gap_without_spin_orbit_coupling_eV": 1.3, "spin_orbit_coupling_included": true, "bare_ionisation_energy_eV": 5.43, "bare_electron_affinity_eV": 3.78}, "fit": "2 cells of ThS₂(001) on 3 of RuGa₂(010), with [1-10] along [30-1], in 61.3 Å² and 171 atoms; the film is strained by +1.1% and −2.7% in the plane and +0.9% along its normal", "values": {"valence_offset_eV": -1.84, "conduction_offset_eV": -0.78, "work_of_separation_J_per_m2": 1.46, "shortest_distance_across_A": 2.35, "interface_dipole_eV": -1.15, "alignment": "a broken gap (type III), with the lower conduction edge in ThS₂ and the higher valence edge in RuGa₂"}, "standard_errors": {"valence_offset_eV": 0.2, "conduction_offset_eV": 0.2, "interface_dipole_eV": 0.2}, "definitions": {"valence_offset_eV": "The film's valence edge less the substrate's.", "conduction_offset_eV": "The film's conduction edge less the substrate's.", "work_of_separation_J_per_m2": "The energy to part the interface into two relaxed slabs, with the film still strained.", "shortest_distance_across_A": "The shortest distance between an atom of the substrate and one of the film.", "interface_dipole_eV": "How far joining raises the film's levels against the substrate's, from where a common vacuum level puts them.", "standard_errors": "Rough allowances for tied endings, a field in a slab, charge in r²SCAN's bands or a semimetal's gap on the k-mesh. They aren't statistical, and leave out the method's own error."}, "search": ["the learned potential PET-MAD, with D3's dispersion, relaxed 32 placings, and has a work of separation of 1.55 J/m² for this one", "RuGa₂ ends, before relaxing and in one cell of its face, in Ga, Ru at 0.7 Å, Ga at 1.3 Å, Ga at 2.0 Å", "ThS₂ ends, before relaxing and in one cell of its face, in S, Th at 0.4 Å, S at 0.8 Å, S at 2.0 Å"], "other_endings": [], "bonding": "shortest distance across 2.35 Å (S–Ga, the film's atom first); contacts within 1.17 times their covalent radii and 0.7 Å of both atoms' shortest: S–Ga 6.5 per nm² at 2.35–2.65 Å, S–Ru 4.9 per nm² at 2.48–2.58 Å, Th–Ru 3.3 per nm² at 3.06–3.23 Å, Th–Ga 6.5 per nm² at 3.28–3.54 Å", "structure": {"cell_A": [[7.071, 4.334, 0.0], [-7.071, 4.334, 0.0], [0.0, 0.0, 61.44]], "symbols": "Ga Ru Ga Ga Ru Ga Ga Ru Ga Ga Ru Ga Ga Ru Ga Ga Ru Ga Ga Ru Ga Ga Ru Ga Ga Ru Ga Ga Ru Ga Ga Ru Ga Ga Ru Ga Ga Ru Ga Ga Ru Ga Ga Ru Ga Ga Ru Ga Ga Ru Ga Ga Ru Ga Ga Ru Ga Ga Ru Ga Ga Ru Ga Ga Ru Ga Ga Ru Ga Ga Ru Ga Ga Ru Ga Ga Ru Ga Ga Ru Ga Ga Ru Ga Ga Ru Ga Ga Ru Ga Ga Ru Ga Ga Ru Ga Ga Ru Ga S Th S S Th S S Th S S Th S S Th S S Th S S Th S S Th S S Th S S Th S S Th S S Th S S Th S S Th S S Th S S Th S S Th S S Th S S Th S S Th S S Th S S Th S S Th S S Th S", "substrate_atoms": 99, "positions_from_the_learned_potential_A": [[-2.34, 4.32, 6.89], [-1.17, 6.49, 7.64], [0.02, 4.33, 8.08], [1.19, 6.5, 8.73], [-2.35, 4.33, 9.59], [-1.17, 6.5, 10.16], [0.0, 4.33, 10.89], [1.18, 6.5, 11.59], [-2.36, 4.33, 12.2], [-1.18, 6.5, 12.92], [0.0, 4.33, 13.58], [1.18, 6.5, 14.24], [-2.36, 4.33, 14.96], [-1.18, 6.5, 15.62], [0.0, 4.33, 16.28], [1.18, 6.5, 17.0], [-2.36, 4.33, 17.66], [-1.18, 6.5, 18.32], [0.0, 4.33, 19.04], [1.18, 6.5, 19.7], [-2.36, 4.33, 20.36], [-1.18, 6.5, 21.08], [0.0, 4.33, 21.74], [1.18, 6.5, 22.4], [-2.36, 4.33, 23.12], [-1.18, 6.51, 23.75], [-0.01, 4.32, 24.39], [1.12, 6.5, 25.14], [-2.32, 4.33, 25.73], [-1.2, 6.48, 26.52], [0.11, 4.32, 27.08], [1.17, 6.55, 27.88], [-2.19, 4.44, 28.45], [0.02, 8.65, 6.89], [1.19, 2.16, 7.64], [-4.7, 4.33, 8.08], [-3.53, 6.5, 8.73], [0.0, 8.67, 9.59], [1.18, 2.16, 10.16], [-4.71, 4.33, 10.89], [-3.53, 6.5, 11.59], [-7.07, 4.33, 12.2], [1.18, 2.17, 12.92], [-4.71, 4.33, 13.58], [3.54, 2.17, 14.24], [0.0, 0.0, 14.96], [1.18, 2.17, 15.62], [-4.71, 4.33, 16.28], [3.54, 2.17, 17.0], [0.0, 0.0, 17.66], [1.18, 2.17, 18.32], [-4.71, 4.33, 19.04], [3.54, 2.17, 19.7], [0.0, 0.0, 20.36], [1.18, 2.17, 21.08], [-4.71, 4.33, 21.74], [3.54, 2.17, 22.4], [0.0, 0.0, 23.12], [1.19, 2.16, 23.76], [-4.72, 4.33, 24.45], [3.5, 2.16, 25.16], [0.0, 8.66, 25.79], [1.24, 2.14, 26.7], [-4.71, 4.34, 27.34], [-3.48, 6.43, 27.78], [6.69, 4.11, 28.3], [2.38, 4.32, 6.89], [3.55, 6.49, 7.64], [4.73, 4.33, 8.08], [-1.17, 2.17, 8.73], [2.36, 4.33, 9.59], [3.54, 6.5, 10.16], [4.72, 4.33, 10.89], [-1.18, 2.17, 11.59], [2.36, 4.33, 12.2], [-3.54, 2.17, 12.92], [4.71, 4.33, 13.58], [-1.18, 2.17, 14.24], [2.36, 4.33, 14.96], [-3.54, 2.17, 15.62], [4.71, 4.33, 16.28], [-1.18, 2.17, 17.0], [2.36, 4.33, 17.66], [-3.54, 2.17, 18.32], [4.71, 4.33, 19.04], [-1.18, 2.17, 19.7], [2.36, 4.33, 20.36], [-3.54, 2.17, 21.08], [4.71, 4.33, 21.74], [-1.18, 2.17, 22.4], [2.36, 4.33, 23.12], [3.53, 6.5, 23.73], [4.72, 4.34, 24.36], [-1.11, 2.16, 25.15], [2.34, 4.35, 25.77], [-3.57, 2.25, 26.29], [4.52, 4.33, 27.01], [-1.22, 2.18, 27.74], [3.61, 6.12, 28.81], [-3.28, 5.88, 54.55], [-1.8, 3.71, 53.69], [-6.05, 3.71, 53.83], [-0.92, 5.87, 52.21], [1.81, 1.54, 52.13], [-3.4, 3.71, 51.46], [0.19, 8.04, 50.05], [-1.73, 5.86, 49.57], [-4.55, 5.87, 49.26], [-2.53, 3.69, 48.02], [-5.31, 3.71, 47.63], [-0.19, 5.87, 47.19], [-3.73, 5.87, 45.74], [-1.78, 3.7, 45.3], [1.01, 8.03, 44.91], [-1.02, 5.87, 43.67], [1.76, 1.52, 43.28], [-3.35, 3.7, 42.84], [0.18, 8.03, 41.39], [-1.77, 5.85, 40.95], [-4.55, 5.87, 40.56], [-2.53, 3.69, 39.32], [-5.31, 3.71, 38.93], [-0.19, 5.87, 38.49], [-3.73, 5.87, 37.04], [-1.78, 3.7, 36.6], [1.01, 8.03, 36.21], [-1.02, 5.87, 34.97], [1.77, 1.55, 34.62], [-3.4, 3.68, 34.04], [0.05, 8.05, 32.78], [-1.84, 5.95, 32.27], [2.48, 1.74, 31.89], [-2.57, 3.78, 30.75], [-5.3, 3.68, 30.64], [0.01, 5.81, 29.87], [3.79, 5.88, 54.55], [5.27, 3.71, 53.69], [1.02, 3.71, 53.83], [-0.92, 1.54, 52.21], [1.81, 5.88, 52.13], [3.68, 3.71, 51.46], [0.19, 3.7, 50.05], [-1.73, 1.53, 49.57], [2.52, 5.87, 49.26], [4.54, 3.69, 48.02], [1.76, 3.71, 47.63], [-0.19, 1.54, 47.19], [3.34, 5.87, 45.74], [5.3, 3.7, 45.3], [1.01, 3.7, 44.91], [-1.02, 1.54, 43.67], [1.76, 5.86, 43.28], [3.72, 3.7, 42.84], [0.18, 3.69, 41.39], [-1.77, 1.52, 40.95], [2.52, 5.87, 40.56], [4.54, 3.69, 39.32], [1.76, 3.71, 38.93], [-0.19, 1.54, 38.49], [3.34, 5.87, 37.04], [5.3, 3.7, 36.6], [1.01, 3.7, 36.21], [-1.02, 1.54, 34.97], [1.74, 5.82, 34.56], [3.75, 3.7, 34.14], [0.13, 3.82, 32.68], [-1.76, 1.7, 32.38], [2.67, 5.6, 31.78], [4.45, 3.27, 29.69], [1.69, 3.63, 29.92], [-0.22, 1.53, 29.89]], "relaxed_positions_A": [[-2.34, 4.32, 6.89], [-1.17, 6.49, 7.64], [0.02, 4.33, 8.08], [1.19, 6.5, 8.73], [-2.35, 4.33, 9.59], [-1.17, 6.5, 10.16], [0.0, 4.33, 10.89], [1.18, 6.5, 11.59], [-2.36, 4.33, 12.2], [-1.18, 6.5, 12.92], [0.0, 4.33, 13.58], [1.18, 6.5, 14.24], [-2.36, 4.33, 14.96], [-1.18, 6.5, 15.62], [0.0, 4.33, 16.28], [1.18, 6.5, 17.0], [-2.36, 4.33, 17.66], [-1.18, 6.5, 18.32], [0.0, 4.33, 19.04], [1.18, 6.5, 19.7], [-2.36, 4.33, 20.36], [-1.18, 6.5, 21.08], [0.0, 4.33, 21.74], [1.18, 6.5, 22.4], [-2.36, 4.33, 23.12], [-1.18, 6.5, 23.79], [-0.0, 4.32, 24.39], [1.13, 6.48, 25.14], [-2.32, 4.34, 25.8], [-1.21, 6.5, 26.58], [0.1, 4.31, 27.06], [1.19, 6.52, 27.97], [-2.14, 4.48, 28.49], [0.02, 8.65, 6.89], [1.19, 2.16, 7.64], [-4.7, 4.33, 8.08], [-3.53, 6.5, 8.73], [0.0, 8.67, 9.59], [1.18, 2.16, 10.16], [-4.71, 4.33, 10.89], [-3.53, 6.5, 11.59], [-7.07, 4.33, 12.2], [1.18, 2.17, 12.92], [-4.71, 4.33, 13.58], [3.54, 2.17, 14.24], [0.0, 0.0, 14.96], [1.18, 2.17, 15.62], [-4.71, 4.33, 16.28], [3.54, 2.17, 17.0], [0.0, 0.0, 17.66], [1.18, 2.17, 18.32], [-4.71, 4.33, 19.04], [3.54, 2.17, 19.7], [0.0, 0.0, 20.36], [1.18, 2.17, 21.08], [-4.71, 4.33, 21.74], [3.54, 2.17, 22.4], [0.0, 0.0, 23.12], [1.19, 2.16, 23.78], [-4.72, 4.34, 24.47], [3.51, 2.16, 25.21], [0.02, 8.66, 25.77], [1.25, 2.13, 26.74], [-4.65, 4.34, 27.39], [-3.5, 6.48, 27.91], [6.88, 4.24, 28.17], [2.38, 4.32, 6.89], [3.55, 6.49, 7.64], [4.73, 4.33, 8.08], [-1.17, 2.17, 8.73], [2.36, 4.33, 9.59], [3.54, 6.5, 10.16], [4.72, 4.33, 10.89], [-1.18, 2.17, 11.59], [2.36, 4.33, 12.2], [-3.54, 2.17, 12.92], [4.71, 4.33, 13.58], [-1.18, 2.17, 14.24], [2.36, 4.33, 14.96], [-3.54, 2.17, 15.62], [4.71, 4.33, 16.28], [-1.18, 2.17, 17.0], [2.36, 4.33, 17.66], [-3.54, 2.17, 18.32], [4.71, 4.33, 19.04], [-1.18, 2.17, 19.7], [2.36, 4.33, 20.36], [-3.54, 2.17, 21.08], [4.71, 4.33, 21.74], [-1.18, 2.17, 22.4], [2.36, 4.33, 23.12], [3.54, 6.51, 23.75], [4.71, 4.33, 24.4], [-1.11, 2.16, 25.16], [2.33, 4.35, 25.8], [-3.58, 2.23, 26.31], [4.53, 4.32, 27.09], [-1.27, 2.18, 27.78], [3.54, 6.11, 28.82], [-3.6, 5.7, 54.6], [-2.11, 3.54, 53.74], [-6.36, 3.54, 53.88], [-1.24, 5.7, 52.27], [1.49, 1.37, 52.19], [-3.71, 3.54, 51.52], [-0.13, 7.86, 50.1], [-2.05, 5.69, 49.62], [-4.87, 5.7, 49.32], [-2.84, 3.52, 48.07], [-5.63, 3.54, 47.68], [-0.51, 5.7, 47.24], [-4.05, 5.7, 45.8], [-2.09, 3.53, 45.35], [0.69, 7.86, 44.97], [-1.34, 5.7, 43.72], [1.45, 1.35, 43.33], [-3.67, 3.52, 42.89], [-0.13, 7.85, 41.45], [-2.09, 5.68, 41.01], [-4.87, 5.7, 40.62], [-2.84, 3.52, 39.37], [-5.63, 3.54, 38.98], [-0.51, 5.7, 38.54], [-4.05, 5.7, 37.09], [-2.09, 3.53, 36.65], [0.69, 7.86, 36.26], [-1.34, 5.7, 35.02], [1.48, 1.37, 34.65], [-3.71, 3.5, 34.16], [-0.19, 7.86, 32.87], [-2.02, 5.71, 32.18], [2.3, 1.56, 31.95], [-2.82, 3.45, 30.76], [-5.56, 3.54, 30.7], [-0.22, 5.7, 29.84], [3.47, 5.7, 54.6], [4.96, 3.54, 53.74], [0.71, 3.54, 53.88], [-1.24, 1.37, 52.27], [1.49, 5.7, 52.19], [3.36, 3.54, 51.52], [-0.13, 3.53, 50.1], [-2.05, 1.35, 49.62], [2.2, 5.7, 49.32], [4.23, 3.52, 48.07], [1.44, 3.54, 47.68], [-0.51, 1.37, 47.24], [3.02, 5.7, 45.8], [4.98, 3.53, 45.35], [0.69, 3.52, 44.97], [-1.34, 1.36, 43.72], [1.45, 5.68, 43.33], [3.4, 3.52, 42.89], [-0.13, 3.52, 41.45], [-2.09, 1.35, 41.01], [2.2, 5.7, 40.62], [4.23, 3.52, 39.37], [1.44, 3.54, 38.98], [-0.51, 1.37, 38.54], [3.02, 5.7, 37.09], [4.98, 3.53, 36.65], [0.69, 3.52, 36.26], [-1.34, 1.36, 35.02], [1.45, 5.67, 34.65], [3.44, 3.54, 34.22], [-0.19, 3.52, 32.72], [-2.1, 1.31, 32.37], [2.26, 5.48, 31.95], [4.25, 3.43, 30.04], [1.5, 3.5, 29.99], [-0.35, 1.41, 29.96]], "largest_force_eV_per_A": 0.041}, "notes_on_the_results": {"warnings": ["Alone, the slab of RuGa₂ has states deep in its gap, as a face that isn't fully reconstructed does. Its bare levels, the dipole and the work may therefore be far from a real surface's, and so may the line-up where the crystals hardly bond.", "In r²SCAN's narrower gaps the two crystals' bands overlap, so charge that passes between them may make the offsets too small.", "The joined cell has rearranged, moving an atom of Ga in RuGa₂ by 2.2 Å, and another search could end elsewhere."]}, "run_times": ["structure search with the learned potential PET-MAD and D3 (171 atoms): 194 s on 16 vCPUs (Intel Xeon).", "r²SCAN+rVV10 potentials and edges of a bulk crystal in our DFT code, 2 runs (6 to 12 atoms): 5 to 7 s each on 16 vCPUs (AMD EPYC).", "HSE06 band edges of a bulk crystal in our DFT code, 2 runs (6 to 12 atoms): 9 to 21 s each on 16 vCPUs (AMD EPYC).", "r²SCAN+rVV10 relaxation of a slab in our DFT code, 3 runs (72 to 171 atoms): 63 to 1,105 s each on 16 vCPUs (Intel Xeon).", "r²SCAN+rVV10 single point of a slab in our DFT code (171 atoms): 211 s on 60 vCPUs (Intel Xeon).", "r²SCAN+rVV10 single point of a slab in our DFT code, 2 runs (72 to 99 atoms): 52 to 299 s each on 16 vCPUs (Intel Xeon)."]}